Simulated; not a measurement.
{"material": "Imm2 Cu₂GeTe₃(010) on F-43m CdS(110)", "family": "metals on semiconductors and insulators", "design": {"substrate": "CdS F-43m", "film": "Cu2GeTe3", "fit": 1}, "method": "One abrupt interface between two stoichiometric slabs in vacuum, at 0 K, with the film strained to the substrate. Indices are on the axes of each space group's standard setting. Each crystal was relaxed beforehand in r²SCAN+rVV10 in VASP. The learned potential PET-MAD ranked its faces and endings, and with D3 chose the arrangement, and but for magnetic metals and some other magnets set the film's thinning and inner displacements and each slab's far face, which DFT holds as they are. r²SCAN+rVV10 in our DFT code (PAW, 480 eV, dipole correction) relaxed up to 6 Å on each side of the interface, and the same atoms of each slab alone, for up to three pairs of endings. The values are those of the pair with the highest work of separation less the cost of its two cuts, which is the potential's less what the bare slabs gain in DFT. Band edges are those of the unstrained bulk crystals in HSE06, plus any spin–orbit shift from r²SCAN in VASP, lined up by the atoms' potentials in each slab's middle, and followed to the interface along any field there.", "check_against_measurements": {"summary": "The barriers were compared with published measurements on 249 pairs, whatever face was measured and with a pair's two barriers related by its measured gap, and were 0.45 eV off for electrons and 0.53 for holes (root mean square), with the largest misses on wide gaps. Their differences between two substrates under one metal beat predicting none, though for electrons only narrowly without the gaps of over 5 eV, but those between two metals on one substrate didn't: they were 0.44 eV off against 0.38, though 70% of those measured at 0.2 eV or more had the right sign. The works were compared with those of 62 pairs, mostly from liquid drops on ceramics or glass and then raised by 28% (the median by which the solid metals' calculated surface energies exceed their liquids' measured surface tensions), and were 0.76 J/m² too high on average, most of all on nitrides, SiC and diamond, and their differences were worse than predicting none (1.04 against 0.54 J/m²). The dipole is unchecked. Where two metals' barriers were calculated to differ by 0.65 eV or more, the measured difference was typically a third of that, so a ranking of metals is the calculation's, and may not hold in real contacts. The 25 electron barriers that were calculated at 0.6 eV or less, with 1.5 eV or more for holes, were 0.5 eV too low on average. About a fifth of the library was added after this comparison: most of its magnets, ordered alloys and semimetals, every crystal of over 24 atoms, and those with Pr, Nd or a noble gas. Eleven electron barriers with those metals, seven of them Cr's, were then 0.77 eV off, or 0.43 without Cr on BN, which was 2.2 eV too low. Three more were stopped unfinished.", "properties": {"electron barrier": {"bar": "missed, with an error in a change of substrate of 0.63 eV, against a bar of 0.40 and 1.31 for predicting no change", "least_change_taken_as_resolved": "0.65 eV"}, "hole barrier": {"bar": "missed, with an error in a change of substrate of 0.80 eV, against a bar of 0.40 and 1.71 for predicting no change", "least_change_taken_as_resolved": "0.8 eV"}}, "failed": {"a barrier's change between two metals on one substrate": "an error of 0.44 eV, against a bar of 0.40 and 0.38 for predicting no change", "work of separation": "an error in a change of 1.04 J/m², against a bar of 0.45 and 0.54 for predicting no change"}}, "known_limit": "Against measurements of liquid metals on crystals with a gap, this method's works of separation did worse than predicting no change. They are those of ideal, clean faces, and can be many times the measured ones, above all on diamond, SiC and nitrides. Our DFT code often warns that a k-mesh, which is shifted off Γ, lacks the crystal's symmetry. For 107 bulk crystals with that warning, the HSE06 gaps were within 0.1 eV of VASP's. Its effect on the slabs is untested.", "warnings": ["Nothing tests how far the two crystals would react in time, or whether this interface could be grown. Other faces, endings or oxygen contents can give very different values."], "substrate": {"formula": "CdS", "space_group": "F-43m", "lattice_lengths_A": [5.862, 5.862, 5.862], "face": "(110)", "cells_in_the_ending": 1, "outer_planes_before_relaxing": "CdS, CdS at 2.1 Å", "on_the_relaxed_bare_face": "each element's outermost atom lies at a depth of 0.0 Å for S and 0.7 Å for Cd", "hse06_gap_eV": 2.11, "r2scan_rvv10_gap_without_spin_orbit_coupling_eV": 1.5, "spin_orbit_coupling_included": true, "bare_ionisation_energy_eV": 6.69, "bare_electron_affinity_eV": 4.58}, "film": {"formula": "Cu2GeTe3", "space_group": "Imm2", "lattice_lengths_A": [4.28, 12.592, 5.886], "face": "(010)", "cells_in_the_ending": 1, "outer_planes_before_relaxing": "CuTe, GeTe at 2.2 Å", "on_the_relaxed_bare_face": "each element's outermost atom lies at a depth of 0.0 Å for Te, 0.7 Å for Cu and 2.3 Å for Ge", "note": "The lattice lengths are the unstrained crystal's, and the bare levels the strained film's.", "bare_work_function_eV": 4.48}, "fit": "1 cell of Cu₂GeTe₃(010) on 1 of CdS(110), with [100] along [1-10], in 24.3 Å² and 34 atoms; the film is strained by −0.4% and −3.1% in the plane and +1.4% along its normal", "values": {"electron_barrier_eV": 0.41, "hole_barrier_eV": 1.7, "work_of_separation_J_per_m2": 1.01, "shortest_distance_across_A": 2.25, "interface_dipole_eV": -0.51}, "standard_errors": {}, "definitions": {"electron_barrier_eV": "The substrate's conduction edge less the Fermi level.", "hole_barrier_eV": "The Fermi level less the substrate's valence edge.", "work_of_separation_J_per_m2": "The energy to part the interface into two relaxed slabs, with the film still strained.", "shortest_distance_across_A": "The shortest distance between an atom of the substrate and one of the film.", "interface_dipole_eV": "How far joining raises the film's levels against the substrate's, from where a common vacuum level puts them."}, "search": ["the learned potential PET-MAD, with D3's dispersion, relaxed 32 placings, and has a work of separation of 1.05 J/m² for this one", "CdS ends, before relaxing and in one cell of its face, in CdS, CdS at 2.1 Å", "Cu₂GeTe₃ ends, before relaxing and in one cell of its face, in CuTe, GeTe at 2.2 Å"], "other_endings": [], "bonding": "shortest distance across 2.25 Å (Cu–S, the film's atom first); contacts within 1.17 times their covalent radii and 0.7 Å of both atoms' shortest: Cu–S 4.1 per nm² at 2.25 Å, Te–Cd 4.1 per nm² at 2.85 Å", "structure": {"cell_A": [[4.145, 0.0, 0.0], [0.0, 5.862, 0.0], [0.0, 0.0, 48.0]], "symbols": "Cd S Cd S Cd S Cd S Cd S Cd S Cd S Cd S Cd S Cd S Cd S Te Cu Ge Te Cu Te Te Cu Ge Te Cu Te", "substrate_atoms": 22, "positions_from_the_learned_potential_A": [[0.01, 0.44, 7.77], [2.08, 1.59, 7.12], [2.08, 2.96, 9.22], [0.01, 4.42, 9.39], [0.0, 0.05, 11.46], [2.08, 1.51, 11.36], [2.07, 2.93, 13.47], [0.0, 4.4, 13.47], [0.0, 0.0, 15.54], [2.07, 1.47, 15.54], [2.07, 2.93, 17.61], [0.0, 4.4, 17.61], [0.0, 0.0, 19.68], [2.07, 1.47, 19.68], [2.07, 2.93, 21.76], [0.0, 4.4, 21.76], [0.0, 0.01, 23.8], [2.08, 1.47, 23.83], [2.08, 2.94, 25.89], [0.01, 4.4, 25.87], [0.01, 0.08, 27.86], [2.09, 1.5, 27.98], [2.08, 1.36, 40.88], [0.01, 0.16, 40.17], [2.09, 2.51, 38.58], [0.01, 4.19, 38.5], [0.01, 5.61, 36.39], [2.08, 1.17, 36.34], [0.01, 4.1, 34.35], [2.08, 2.67, 34.28], [0.01, 5.49, 32.18], [2.08, 1.31, 32.13], [2.08, 2.61, 29.92], [0.01, 4.08, 30.02]], "relaxed_positions_A": [[0.01, 0.44, 7.77], [2.08, 1.59, 7.12], [2.08, 2.96, 9.22], [0.01, 4.42, 9.39], [0.0, 0.05, 11.46], [2.08, 1.51, 11.36], [2.07, 2.93, 13.47], [0.0, 4.4, 13.47], [0.0, 0.0, 15.54], [2.07, 1.47, 15.54], [2.07, 2.93, 17.61], [0.0, 4.4, 17.61], [0.0, 0.0, 19.68], [2.07, 1.47, 19.68], [2.07, 2.93, 21.76], [0.0, 4.4, 21.76], [0.0, 0.02, 23.8], [2.08, 1.48, 23.83], [2.08, 2.96, 25.9], [0.01, 4.41, 25.87], [0.01, 0.09, 27.88], [2.09, 1.51, 27.97], [2.08, 1.37, 40.88], [0.01, 0.17, 40.17], [2.09, 2.51, 38.58], [0.01, 4.2, 38.5], [0.01, 5.61, 36.39], [2.08, 1.17, 36.34], [0.01, 4.09, 34.37], [2.09, 2.67, 34.28], [0.01, 5.47, 32.19], [2.09, 1.32, 32.14], [2.09, 2.61, 29.93], [0.01, 4.07, 30.02]], "largest_force_eV_per_A": 0.023}, "run_times": ["structure search with the learned potential PET-MAD and D3 (34 atoms): 78 s on 16 vCPUs (AMD EPYC).", "r²SCAN+rVV10 potentials and edges of a bulk crystal in our DFT code (2 atoms): 13 s on 16 vCPUs (Intel Xeon).", "HSE06 band edges of a bulk crystal in our DFT code (2 atoms): 7 s on 16 vCPUs (Intel Xeon).", "r²SCAN+rVV10 relaxation of a slab in our DFT code, 3 runs (12 to 34 atoms): 24 to 54 s each on 16 vCPUs (Intel Xeon).", "r²SCAN+rVV10 single point of a slab in our DFT code, 3 runs (12 to 34 atoms): 22 to 78 s each on 16 vCPUs (Intel Xeon)."]}